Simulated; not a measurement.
{"series": "Adsorption of Mo(CO)6 on monoclinic HfO₂(001), beyond DFT", "what_changes": "how the surface is ended", "about": "These values are gathered from the members' own records, and the series may have further members that aren't given here. A pair of members is compared in the methods that have both. The methods disagree on it if two put it in opposite orders, each by more than any stated margin, and it's otherwise too close to tell if one is within that margin. Signs are counted likewise. A percentage is null where the mean size is within the margin. Agreement between methods doesn't show that they're right.", "quantities": [{"quantity": "adsorption energy, in eV", "methods_and_checks": ["Plane-wave PAW DFT, with one adsorbate in a periodic slab's cell. A learned potential proposed the poses, r²SCAN+rVV10 relaxed the best, and the other functionals took its lowest structure, which they relaxed again on metals and left as it was elsewhere, so another form may be lower in them. Each value is for the lowest structure found in which the adsorbate stays whole, counted from the clean slab and the free adsorbate, and is negative for binding. A member that reacted in every start, or in effect in its lowest structure, is missing. Reactions weren't searched for and no barrier was calculated, so a member with no remark on a lower product may be only metastable too. Members can also differ in their cell, as each one's coverage shows, and unlike surfaces in their slab's thickness and in how fully they're ended. The methods beyond DFT are single points on r²SCAN+rVV10's structures. The RPA takes the whole slab and PBEsol's orbitals, and rSE adds renormalised single excitations. A CCSD(T)-corrected value is RPA+rSE's on the slab, or failing that r²SCAN+rVV10's, plus CCSD(T)'s difference from it on a capped cluster."], "members": [{"member": "bare monoclinic HfO₂(001)", "note": "0.9 per nm²; O bonded to the surface's Hf at 2.08 Å, with 2 Hf–O bonds of the slab opened; counted from a metastable form of the clean slab; in r²SCAN+rVV10 its class is unchecked against measurements; in RPA+rSE its class is unchecked against measurements", "RPA+rSE": -2.09, "RPA": -2.03, "r²SCAN+rVV10": -2.29, "rev-vdW-DF2": -1.71, "RPBE-D3": -1.28, "HSE06-D3": -2.53, "ωB97M-V": -2.15}, {"member": "fluorinated monoclinic HfO₂(001), with 7.6 bridging F per nm²", "note": "0.9 per nm²; O bonded to the surface's Hf at 2.50 Å; counted from a metastable form of the clean slab; in r²SCAN+rVV10 its class is unchecked against measurements; in RPA+rSE its class is unchecked against measurements", "RPA+rSE": -1.0, "RPA": -0.82, "r²SCAN+rVV10": -0.99, "rev-vdW-DF2": -0.7, "RPBE-D3": -0.55, "HSE06-D3": -1.01, "ωB97M-V": -1.03}, {"member": "aminated monoclinic HfO₂(001), with 3.8 bridging NH₂ and 3.8 bridging OH per nm²", "note": "0.9 per nm²; O partly bonded to the surface's Hf at 3.02 Å; counted from a metastable form of the clean slab; in r²SCAN+rVV10 its class is unchecked against measurements; in RPA+rSE its class is unchecked against measurements", "RPA+rSE": -0.62, "RPA": -0.49, "r²SCAN+rVV10": -0.64, "rev-vdW-DF2": -0.43, "RPBE-D3": -0.54, "HSE06-D3": -0.76, "ωB97M-V": -0.7}, {"member": "hydroxylated monoclinic HfO₂(001), with 7.6 bridging OH per nm²", "note": "0.9 per nm²; O partly bonded to the surface's Hf at 3.04 Å, hydrogen-bonded; in r²SCAN+rVV10 its class is unchecked against measurements; in RPA+rSE its class is unchecked against measurements", "RPA+rSE": -0.71, "RPA": -0.54, "r²SCAN+rVV10": -0.74, "rev-vdW-DF2": -0.53, "RPBE-D3": -0.63, "HSE06-D3": -0.84, "ωB97M-V": -0.79}], "agreement": {"margin": 0.05, "all methods": {"on_each_member's_sign": {"agree": 4, "disagree": 0}, "on_each_pair's_order": {"agree": 3, "disagree": 1, "too_close_to_tell": 2}}, "RPA against RPA+rSE": {"on_each_member's_sign": {"agree": 4, "disagree": 0}, "on_each_pair's_order": {"agree": 5, "disagree": 0, "too_close_to_tell": 1}, "mean_difference": 0.135, "mean_absolute_difference_as_percent_of_the_mean_size": 12.2, "mean_absolute_difference_in_changes_between_members_as_percent_of_their_mean_size": 8.5}, "r²SCAN+rVV10 against RPA+rSE": {"on_each_member's_sign": {"agree": 4, "disagree": 0}, "on_each_pair's_order": {"agree": 6, "disagree": 0}, "mean_difference": -0.06, "mean_absolute_difference_as_percent_of_the_mean_size": 5.9, "mean_absolute_difference_in_changes_between_members_as_percent_of_their_mean_size": 13.6}, "rev-vdW-DF2 against RPA+rSE": {"on_each_member's_sign": {"agree": 4, "disagree": 0}, "on_each_pair's_order": {"agree": 6, "disagree": 0}, "mean_difference": 0.262, "mean_absolute_difference_as_percent_of_the_mean_size": 23.8, "mean_absolute_difference_in_changes_between_members_as_percent_of_their_mean_size": 15.1}, "RPBE-D3 against RPA+rSE": {"on_each_member's_sign": {"agree": 4, "disagree": 0}, "on_each_pair's_order": {"agree": 4, "disagree": 1, "too_close_to_tell": 1}, "mean_difference": 0.355, "mean_absolute_difference_as_percent_of_the_mean_size": 32.1, "mean_absolute_difference_in_changes_between_members_as_percent_of_their_mean_size": 54.5}, "HSE06-D3 against RPA+rSE": {"on_each_member's_sign": {"agree": 4, "disagree": 0}, "on_each_pair's_order": {"agree": 6, "disagree": 0}, "mean_difference": -0.18, "mean_absolute_difference_as_percent_of_the_mean_size": 16.3, "mean_absolute_difference_in_changes_between_members_as_percent_of_their_mean_size": 27.7}, "ωB97M-V against RPA+rSE": {"on_each_member's_sign": {"agree": 4, "disagree": 0}, "on_each_pair's_order": {"agree": 6, "disagree": 0}, "mean_difference": -0.0625, "mean_absolute_difference_as_percent_of_the_mean_size": 5.7, "mean_absolute_difference_in_changes_between_members_as_percent_of_their_mean_size": 3.6}}}]}